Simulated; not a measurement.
{"material": "amorphous La₄₈Si₄₀Y₁₂ oxynitride with 28% N", "family": "silicate, aluminate and oxynitride glasses", "design": {"Al": 0, "Mg": 0, "Sr": 0, "La": 48, "Y": 12, "Sc": 0, "Ta": 0, "Ti": 0, "nitrogen": 28}, "nominal_atomic_percent": {"La": 19.27, "Si": 16.06, "Y": 4.82, "O": 43.1, "N": 16.76}, "method": "One small cell of this glass, which a learned potential quenched from the melt. r²SCAN in the DFT code relaxed the atoms without spin, in a cell whose volume the potential had set, and HSE06 was run on the result. A gap lies between a cell's highest filled and lowest empty levels at Γ, so tail and defect states count. The formation energy is from the elements' crystals and O₂ and N₂ molecules, with no correction. The quench is many orders of magnitude faster than any real melt's, and the glass has no hydrogen or pores, so a deposited film may be denser or lighter. This composition may crystallise, unmix or lose nitrogen when it is really melted.", "check_against_measurements": "None of these values has been checked against measurements.", "atoms_in_the_cell": {"La": 15, "N": 13, "O": 35, "Si": 13, "Y": 4}, "shows_crystalline_order": false, "formation_energy_ev_per_atom": -2.859, "r2scan_gap_ev": 2.932, "hse06_gap_ev": 3.794, "relaxation": {"converged": true, "steps": 7, "energy_change_ev": -0.163, "largest_force_left_ev_per_angstrom": 0.052}, "structure_from_the_learned_potential": {"cubic_cell_side_angstrom": 10.569, "positions_angstrom": {"La": [[8.758, 6.831, 6.019], [9.624, 2.521, 10.133], [5.23, 4.195, 6.489], [6.459, 7.558, 9.832], [9.204, 6.114, 1.813], [0.142, 0.595, 6.846], [10.294, 9.085, 9.374], [1.164, 4.38, 6.553], [5.19, 1.058, 4.233], [7.793, 10.425, 1.526], [8.548, 2.74, 3.828], [0.686, 8.567, 3.952], [6.859, 0.838, 8.152], [4.973, 8.021, 6.056], [2.515, 4.175, 2.591]], "N": [[2.049, 6.723, 2.766], [4.795, 7.298, 3.49], [3.569, 5.113, 4.606], [9.521, 5.29, 7.775], [2.746, 5.584, 10.288], [8.527, 7.749, 8.652], [0.95, 0.983, 10.116], [5.387, 5.473, 8.9], [7.365, 3.44, 8.055], [3.257, 6.974, 7.795], [0.048, 6.563, 10.101], [7.944, 5.413, 10.114], [2.723, 7.911, 5.224]], "O": [[3.796, 2.291, 0.513], [6.784, 9.625, 6.166], [4.535, 8.106, 0.784], [7.679, 0.185, 3.865], [8.8, 1.833, 1.557], [1.257, 8.944, 7.492], [3.083, 1.924, 3.786], [10.038, 2.769, 7.393], [6.374, 10.02, 10.145], [0.527, 4.489, 1.152], [10.436, 9.624, 1.312], [6.179, 3.164, 4.484], [8.386, 1.1, 6.134], [6.933, 7.7, 1.71], [1.072, 1.312, 2.273], [5.843, 1.598, 1.798], [5.434, 9.785, 2.468], [3.999, 10.214, 6.14], [3.237, 4.214, 7.943], [1.035, 0.291, 4.678], [0.746, 6.659, 6.297], [7.903, 4.671, 2.789], [8.942, 0.454, 9.023], [4.883, 4.202, 1.921], [2.424, 9.844, 1.139], [6.466, 6.155, 5.656], [5.005, 1.864, 6.714], [9.379, 9.317, 5.546], [0.726, 2.937, 4.359], [9.517, 7.145, 3.805], [0.912, 3.906, 9.263], [2.33, 1.622, 7.161], [6.218, 3.214, 10.337], [8.783, 4.229, 5.62], [4.091, 0.6, 8.783]], "Si": [[6.73, 4.449, 9.339], [2.006, 7.621, 6.789], [5.416, 8.172, 2.22], [3.784, 0.845, 7.17], [1.071, 5.171, 10.291], [5.239, 2.903, 1.041], [8.064, 10.258, 5.374], [8.804, 3.872, 7.22], [9.16, 6.205, 9.124], [3.219, 6.72, 4.045], [1.06, 0.22, 1.039], [3.641, 5.624, 8.793], [1.497, 1.581, 3.842]], "Y": [[2.425, 7.561, 0.828], [5.95, 5.236, 3.555], [2.538, 2.393, 9.309], [4.449, 0.019, 0.492]]}}, "structure_relaxed_by_dft": {"cubic_cell_side_angstrom": 10.569, "positions_angstrom": {"La": [[8.754, 6.818, 6.035], [9.598, 2.58, 10.128], [5.23, 4.22, 6.471], [6.407, 7.499, 9.857], [9.217, 6.148, 1.809], [0.158, 0.609, 6.856], [10.246, 9.08, 9.342], [1.161, 4.367, 6.569], [5.22, 1.048, 4.273], [7.833, 10.419, 1.495], [8.601, 2.726, 3.821], [0.709, 8.566, 4.005], [6.839, 0.873, 8.164], [4.983, 8.029, 6.028], [2.551, 4.182, 2.564]], "N": [[2.071, 6.779, 2.736], [4.816, 7.293, 3.533], [3.565, 5.11, 4.574], [9.488, 5.279, 7.796], [2.737, 5.529, 10.314], [8.482, 7.734, 8.675], [0.909, 1.033, 10.096], [5.376, 5.421, 8.927], [7.355, 3.437, 8.047], [3.286, 6.987, 7.826], [0.059, 6.566, 10.092], [7.935, 5.393, 10.13], [2.727, 7.88, 5.245]], "O": [[3.799, 2.319, 0.531], [6.756, 9.689, 6.073], [4.513, 8.101, 0.834], [7.786, 0.194, 3.843], [8.786, 1.822, 1.537], [1.239, 8.933, 7.471], [3.104, 1.871, 3.708], [10.018, 2.748, 7.395], [6.347, 10.013, 10.157], [0.512, 4.473, 1.131], [10.401, 9.617, 1.245], [6.212, 3.144, 4.484], [8.409, 1.124, 6.124], [6.915, 7.664, 1.735], [1.034, 1.263, 2.267], [5.829, 1.575, 1.8], [5.447, 9.776, 2.501], [3.954, 10.222, 6.18], [3.209, 4.237, 7.922], [1.04, 0.32, 4.702], [0.771, 6.632, 6.329], [7.967, 4.655, 2.791], [8.887, 0.451, 9.052], [4.933, 4.204, 1.911], [2.39, 9.85, 1.047], [6.469, 6.156, 5.663], [4.982, 1.876, 6.701], [9.386, 9.331, 5.618], [0.77, 2.951, 4.293], [9.527, 7.177, 3.803], [0.885, 3.934, 9.22], [2.328, 1.662, 7.185], [6.247, 3.153, 10.343], [8.798, 4.23, 5.621], [4.092, 0.646, 8.798]], "Si": [[6.727, 4.419, 9.356], [2.016, 7.614, 6.822], [5.412, 8.167, 2.253], [3.771, 0.868, 7.191], [1.057, 5.157, 10.284], [5.256, 2.893, 1.047], [8.095, 10.286, 5.37], [8.794, 3.863, 7.214], [9.148, 6.205, 9.148], [3.224, 6.72, 4.034], [1.025, 0.221, 0.995], [3.635, 5.608, 8.814], [1.514, 1.57, 3.809]], "Y": [[2.397, 7.571, 0.772], [6.007, 5.24, 3.546], [2.527, 2.419, 9.34], [4.464, 0.033, 0.539]]}}, "run_times": ["a learned potential's quench at 7 K/ps in LAMMPS, 4 melts to a run, 4 runs (399 to 401 atoms): 3,695 to 4,232 s each on 4 vCPUs (AMD EPYC).", "a learned potential's quench of 6 small cells in LAMMPS (82 atoms): 268 s on 4 vCPUs (AMD EPYC).", "r²SCAN relaxation, 6 runs (80 to 82 atoms): 34 to 57 s each on 16 vCPUs (AMD EPYC).", "r²SCAN single point, 6 runs (80 to 82 atoms): 9 to 11 s each on 16 vCPUs (AMD EPYC, Intel Xeon).", "HSE06 single point, 6 runs (80 to 82 atoms): 17 to 28 s each on 16 vCPUs (AMD EPYC, Intel Xeon)."]}